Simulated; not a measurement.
{"material": "P6₃/mmc InSe(0001) on P-3m1 Bi₄GeTe₇(0001)", "family": "junctions of semiconductors and insulators", "design": {"substrate": "Bi4GeTe7", "film": "InSe", "fit": 1}, "method": "Our DFT code. r²SCAN+rVV10 with PAW at 480 eV and a dipole correction, on two stoichiometric slabs that meet at one interface, in vacuum. A metal's slab is about 12 Å thick, and another's about 18 to 22 Å, or less in the densest crystals. The learned potential PET-MAD, with D3, thins the strained film, relaxes each slab's far face, and searches the placings of a few stored endings. It moves a magnetic metal, and some other magnets, only as a whole, and those thin as a usual metal does. For up to three pairs of endings, DFT then relaxes up to 6 Å on each side of the interface, with the rest of the film rigid, and the same atoms of each slab alone. The values are those of the pair with the highest work of separation less the cost of its two cuts, which is the potential's less what the bare slabs gain in DFT. Band edges are the unstrained bulk crystals' in HSE06, plus spin–orbit shifts from r²SCAN in VASP where an element is as heavy as Cu (in a magnet, only with Se, Br, Te or I). They are lined up by the atoms' potentials in each slab's middle, and followed to the interface along any field there. Where a metal's carriers enter r²SCAN's own bands, they are read just behind the relaxed atoms. The crystals were relaxed once beforehand in VASP's r²SCAN+rVV10, and PET-MAD ranked their faces.", "check_against_measurements": {"summary": "The valence offsets were compared with published measurements on 103 pairs, whatever face was measured, and the conduction offsets on 40, many of them derived from measured gaps. They were 0.91 and 0.93 eV off (root mean square). Half of the valence offsets were within 0.38 eV, but 19 missed by over 1 eV, and the worst by 3.9 eV. Sorted afterwards, those with a face that is said to be made neutral by a partly filled plane, or with a warning of a field, did no better than predicting no change, and those with a gap of over 6 eV were about 1.2 eV off. The work and the dipole are unchecked. About a fifth of the library was added after this comparison: most of its magnets, ordered alloys and semimetals, every crystal of over 24 atoms, and those with Pr, Nd or a noble gas.", "properties": {"valence offset": {"bar": "missed, with a mean error in a change of 0.92 eV, against a bar of 0.35 and 1.76 for predicting no change", "least_change_taken_as_resolved": "0.95 eV"}, "conduction offset": {"bar": "missed, with a mean error in a change of 0.70 eV, against a bar of 0.35 and 1.42 for predicting no change", "least_change_taken_as_resolved": "0.95 eV"}}}, "no_result": "The band edges of bulk Bi₄GeTe₇ couldn't be calculated, so no DFT was run on the interface. The electrons did not reach self-consistency.", "run_times": ["structure search with the learned potential PET-MAD and D3 (192 atoms): 157 s on 16 vCPUs (Intel Xeon).", "r²SCAN+rVV10 potentials and edges of a bulk crystal in our DFT code, 2 runs (8 to 12 atoms): 7 to 8 s each on 16 vCPUs (AMD EPYC, Intel Xeon).", "HSE06 band edges of a bulk crystal in our DFT code, 2 runs (8 to 12 atoms): 14 to 29 s each on 16 vCPUs (AMD EPYC, Intel Xeon)."]}